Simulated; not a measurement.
{"formula": "FrHgAs", "space_group": "P6_3/mmc", "property": "relaxed structure and formation energy", "method": {"name": "r²SCAN+rVV10", "program": "our DFT code", "known_error": "On compounds with a large volume per atom in our tests, it missed measured formation enthalpies by 0.06 eV per atom and volumes by 1.7% on average."}, "notes": ["A learned potential took the relaxation's first steps, and DFT finished it. No distortion of lower symmetry was looked for, except any that an order of spins or orbitals brings, so the crystal may be unstable against one.", "The values with spin–orbit coupling rest on a further run, with no atom moved. All the others leave it out. In our tests on six compounds, our DFT code and VASP differed by 0.01 eV per atom on average in the coupling's effect on the formation energy.", "The hull is built from a list of measured and predicted phases of these elements, in the same method. Most of those were relaxed by a learned potential and then loosely by DFT, which in a few left the potential's cell as it was.", "Our list of phases has no other structure of this formula, so none was compared.", "Nearly all the compounds of Fr from which the hull is built are copies of like elements' compounds, so a missing competing phase is likelier than usual.", "Francium has no stable isotope, so this crystal is radioactive.", "Its two gaps alone don't show whether spin–orbit coupling has inverted the bands."], "caution": "Some of these results are doubtful; see the notes after them.", "values": {"formation_energy_eV_per_atom": -0.415, "energy_above_hull_meV_per_atom": 0, "band_gap_eV": 0.0, "states_at_fermi_level_per_eV_per_atom": 0.03, "unenhanced_sommerfeld_coefficient_mJ_per_K2_per_mol_of_atoms": 0.08, "density_g_per_cm3": 7.8, "volume_Å3_per_atom": 35.36, "magnetic_order": "none", "formation_energy_with_spin_orbit_eV_per_atom": -0.441, "band_gap_with_spin_orbit_eV": 0.11, "dimensions_of_bonding": 3, "is_polar": false, "nearest_neighbours_Å": {"Hg–As": 2.65, "Fr–Hg": 3.94}, "neighbours": {"Fr": "6 Hg at 3.94 Å, 6 As at 3.94 Å and 6 Fr at 4.58 Å", "Hg": "3 As at 2.65 Å and 6 Fr at 3.94 Å [HgAs₃ trigonal plane]", "As": "3 Hg at 2.65 Å and 6 Fr at 3.94 Å [AsHg₃Fr₆ tricapped trigonal prism]"}, "lowest_mixture_of_other_formulas": [{"formula": "Fr2As3", "space_group": "Fmmm", "share_of_atoms": 0.523, "formation_energy_eV_per_atom": -0.536, "structure_is_by_analogy": true}, {"formula": "Fr5Hg19", "space_group": "I4/m", "share_of_atoms": 0.409, "formation_energy_eV_per_atom": -0.225, "structure_is_by_analogy": true}, {"formula": "Fr4HgAs2", "space_group": "R-3m", "share_of_atoms": 0.068, "formation_energy_eV_per_atom": -0.518, "structure_is_by_analogy": true}], "energy_above_that_mixture_meV_per_atom": -8}, "structure": {"cell": {"a": 4.585, "c": 11.655}, "sites": [["Fr", "2a", 0, 0, 0], ["Hg", "2c", "1/3", "2/3", 0.25], ["As", "2d", "1/3", "2/3", 0.75]], "relaxed_in": "r²SCAN+rVV10", "before_relaxation": {"source": "a guess, made by putting other elements into another crystal's structure, with its cell estimated from like compounds, by learned potentials and a fit to DFT's volumes", "space_group": "P6_3/mmc", "cell": {"a": 4.649, "c": 11.744}, "sites": [["Fr", "2a", 0, 0, 0], ["Hg", "2c", "1/3", "2/3", 0.25], ["As", "2d", "1/3", "2/3", 0.75]]}}, "notes_on_the_results": {"notes": ["The states at the Fermi level are averaged over about 0.1 eV. Its bands overlap so little that this average may be what gives it most of them, so they and the Sommerfeld coefficient are only rough.", "Through its 3 As, Hg shares corners with 6 Hg (Hg–As–Hg 120°). That count leaves out Fr.", "The formation energy is relative to bcc Fr (a calculated form, as the solid has never been made), solid Hg and grey As.", "The relaxed crystal is itself among the listed phases, one built by analogy with a form of KHgAs.", "No lower state came from starting with parallel spins.", "It has no gap, as the valence and conduction bands overlap, by at least 0.03 eV.", "Its bands, in r²SCAN+rVV10, touch or overlap only slightly, and that functional can close a real gap."]}, "run_times": {"relaxation_and_ground_state": ["The learned potential PET-MAD, first guess at the structure, which DFT may not use (6 atoms): 9 s on 4 vCPUs (AMD EPYC).", "Our DFT code, r²SCAN+rVV10 single point, 4 runs (6 atoms): from 13 s (192 k-points, light settings) to 70 s (50 k-points, spin-polarised) on 4 vCPUs (Intel Xeon), summing to 2.6 min.", "Our DFT code, r²SCAN+rVV10 relaxation, 2 runs (6 atoms): 31 s (605 k-points, 3 steps) and 39 s (256 k-points, 7 steps) on 16 vCPUs (Intel Xeon).", "Our DFT code, r²SCAN+rVV10 single point with band energies, 2 runs (6 atoms, 324 k-points): 10 s (bands at 105 k-points) and 25 s (bands at 279 k-points) on 16 vCPUs (Intel Xeon).", "Our DFT code, r²SCAN+rVV10 single point with band energies, 2 runs (6 atoms, 324 k-points): 41 s (bands at 20 k-points) and 42 s (bands at 37 k-points) on 4 vCPUs (Intel Xeon).", "Our DFT code, r²SCAN+rVV10 single point with density of states (6 atoms, 147 k-points, 1,176-point k-mesh for the density of states): 61 s on 4 vCPUs (Intel Xeon).", "Our DFT code, r²SCAN+rVV10+SOC single point with density of states (6 atoms, 147 k-points, 1,176-point k-mesh for the density of states): 48 s on 16 vCPUs (AMD EPYC).", "Our DFT code, r²SCAN+rVV10+SOC single point with band energies, 2 runs (6 atoms, 147 k-points): 38 s (bands at 9 k-points) and 2.1 min (with a search for the band edges over many further k-points) on 16 vCPUs (Intel Xeon).", "Together these used 1.7 vCPU-hours."]}}